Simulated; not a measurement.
{"series": "Core-level shifts of the host's atoms around a guest on a site of As next to an interstitial H in zinc-blende AlAs", "what_changes": "the guest and the charge, and with them at times the shape or the kind of site", "about": "These values are gathered from the members' own records, and the series may have further members that aren't given here. A pair of members is compared in the methods that have both. The methods disagree on it if two put it in opposite orders, each by more than any stated margin, and it's otherwise too close to tell if one is within that margin. Signs are counted likewise. A percentage is null where the mean size is within the margin. Agreement between methods doesn't show that they're right.", "quantities": [{"quantity": "the Al 2p shift of the defect's own Al, or else of the one whose bonds it changes most, or if our count of bonds finds none, of the one within 5.5 Å that has the largest initial-state shift, against its own site in the perfect crystal (or, if it's on none, the mean of the sites), in eV", "methods_and_checks": ["Each is a ΔSCF shift in VASP, with a whole core hole, on r²SCAN's structure in a cell of 216 sites, and is positive for a higher binding energy. A small v is a vacancy. This method missed its lab check: r²SCAN's shifts of hosts' atoms were a mean 56% off those measured for the same bonds at surfaces, at interfaces and in films, mostly too large at charged defects and too small at neutral ones, and its shifts of guests were 89% off. That of Si–H in silicon had the wrong sign, and no metal's line was checked. In our tests on a few gas molecules, the frozen core of this PAW file for Al put two Al 2p shifts a mean 0.15 eV (12%) off all-electron ΔSCF's in PySCF. With one k-point, atoms that should be alike beside a deep defect in silicon can differ in their places and shifts, and the most shifted of them is the one given. This host has shown the same error."], "members": [{"member": "C_As–H_i(-2)", "note": "The Al is on or near a site of its own, 1.8 Å from the nearest part of the defect, and has 1 H at 1.79 Å, 1 C at 2.02 Å, 3 As at 2.53 to 2.74 Å and 1 Al at 2.79 Å.", "r²SCAN": -0.83, "HSE06": -0.81, "PBEsol": -0.79}, {"member": "C_As–H_i(0)", "note": "The Al is on or near a site of its own, 2.0 Å from the nearest part of the defect, and has 1 C at 2.02 Å and 3 As at 2.48 to 2.53 Å. Another Al's initial-state shift in r²SCAN is the other way, +0.71 eV against this one's -0.19.", "r²SCAN": -0.07, "HSE06": -0.07, "PBEsol": -0.06}, {"member": "O_As–H_i(+2)", "note": "The Al is on or near a site of its own, 1.9 Å from the nearest part of the defect, and has 1 O at 1.93 Å and 3 As at 2.42 to 2.52 Å.", "r²SCAN": 1.38, "HSE06": 1.38, "PBEsol": 1.26}, {"member": "O_As–H_i(0)", "note": "The Al is on or near a site of its own, 1.9 Å from the nearest part of the defect, and has 1 H at 1.87 Å, 1 O at 1.96 Å and 3 As at 2.55 to 2.59 Å.", "r²SCAN": 0.96, "HSE06": 1.0, "PBEsol": 0.85}, {"member": "Te_As–H_i(0)", "note": "The Al is on or near a site of its own, 1.7 Å from the nearest part of the defect, and has 1 H at 1.67 Å, 3 As at 2.43 Å and 1 Te at 3.13 Å. Another Al's initial-state shift in r²SCAN is the other way, +0.23 eV against this one's -0.38.", "r²SCAN": -0.35, "HSE06": -0.35, "PBEsol": -0.35}], "agreement": {"margin": 0.1, "all methods": {"on_each_member's_sign": {"agree": 4, "disagree": 0, "too_close_to_tell": 1}, "on_each_pair's_order": {"agree": 10, "disagree": 0}}, "HSE06 against r²SCAN": {"on_each_member's_sign": {"agree": 4, "disagree": 0, "too_close_to_tell": 1}, "on_each_pair's_order": {"agree": 10, "disagree": 0}, "mean_difference": 0.012, "mean_absolute_difference_as_percent_of_the_mean_size": 1.7, "mean_absolute_difference_in_changes_between_members_as_percent_of_their_mean_size": 1.7}, "PBEsol against r²SCAN": {"on_each_member's_sign": {"agree": 4, "disagree": 0, "too_close_to_tell": 1}, "on_each_pair's_order": {"agree": 10, "disagree": 0}, "mean_difference": -0.036, "mean_absolute_difference_as_percent_of_the_mean_size": 7.8, "mean_absolute_difference_in_changes_between_members_as_percent_of_their_mean_size": 7.7}}}, {"quantity": "the As 3d shift of any As that is bonded to H, or else of the defect's own As, or else of the one whose bonds it changes most, or if our count of bonds finds none, of the one within 5.5 Å that has the largest initial-state shift, against its own site in the perfect crystal (or, if it's on none, the mean of the sites), in eV", "methods_and_checks": ["Each is a ΔSCF shift in VASP, with a whole core hole, on r²SCAN's structure in a cell of 216 sites, and is positive for a higher binding energy. A small v is a vacancy. This method missed its lab check: r²SCAN's shifts of hosts' atoms were a mean 56% off those measured for the same bonds at surfaces, at interfaces and in films, mostly too large at charged defects and too small at neutral ones, and its shifts of guests were 89% off. That of Si–H in silicon had the wrong sign, and no metal's line was checked. This PAW file for As freezes the shallow 3d shell that holds the hole, which can put its shifts off, above all beside O or F. With one k-point, atoms that should be alike beside a deep defect in silicon can differ in their places and shifts, and the most shifted of them is the one given. This host has shown the same error."], "members": [{"member": "C_As–H_i(-2)", "note": "The As is on or near a site of its own, 3.8 Å from the nearest part of the defect, and has 4 Al at 2.44 to 2.74 Å. It was chosen for its initial-state shift.", "r²SCAN": -0.88, "HSE06": -0.89, "PBEsol": -0.83}, {"member": "C_As–H_i(0)", "note": "The As is on or near a site of its own, 3.5 Å from the nearest part of the defect, and has 4 Al at 2.40 to 2.48 Å. It was chosen for its initial-state shift.", "r²SCAN": 0.24, "HSE06": 0.25, "PBEsol": 0.22}, {"member": "O_As–H_i(+2)", "note": "The As is on or near a site of its own, 2.9 Å from the nearest part of the defect, and has 4 Al at 2.40 to 2.53 Å. It was chosen for its initial-state shift.", "r²SCAN": 0.86, "HSE06": 0.86, "PBEsol": 0.8}, {"member": "O_As–H_i(0)", "note": "The As is on or near a site of its own, 3.8 Å from the nearest part of the defect, and has 4 Al at 2.47 to 2.50 Å. It was chosen for its initial-state shift.", "r²SCAN": 0.12, "HSE06": 0.12, "PBEsol": 0.11}, {"member": "Te_As–H_i(0)", "note": "The As is on or near a site of its own, 3.0 Å from the nearest part of the defect, and has 4 Al at 2.43 to 2.46 Å. It was chosen for its initial-state shift.", "r²SCAN": -0.13, "HSE06": -0.13, "PBEsol": -0.12}], "agreement": {"margin": 0.1, "all methods": {"on_each_member's_sign": {"agree": 5, "disagree": 0}, "on_each_pair's_order": {"agree": 10, "disagree": 0}}, "HSE06 against r²SCAN": {"on_each_member's_sign": {"agree": 5, "disagree": 0}, "on_each_pair's_order": {"agree": 10, "disagree": 0}, "mean_difference": 0.0, "mean_absolute_difference_as_percent_of_the_mean_size": 0.9, "mean_absolute_difference_in_changes_between_members_as_percent_of_their_mean_size": 1.0}, "PBEsol against r²SCAN": {"on_each_member's_sign": {"agree": 5, "disagree": 0}, "on_each_pair's_order": {"agree": 10, "disagree": 0}, "mean_difference": -0.006, "mean_absolute_difference_as_percent_of_the_mean_size": 6.7, "mean_absolute_difference_in_changes_between_members_as_percent_of_their_mean_size": 6.5}}}]}